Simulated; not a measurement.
{"material": "Pa-3 MgSe₂(100) on I-42d ZnGeP₂(110)", "family": "junctions of semiconductors and insulators", "design": {"substrate": "ZnGeP2", "film": "MgSe2", "fit": 1}, "method": "One abrupt interface between two stoichiometric slabs in vacuum, at 0 K, with the film strained to the substrate. Indices are on the axes of each space group's standard setting. Each crystal was relaxed beforehand in r²SCAN+rVV10 in VASP. The learned potential PET-MAD ranked its faces and endings, and with D3 chose the arrangement, and but for magnetic metals and some other magnets set the film's thinning and inner displacements and each slab's far face, which DFT holds as they are. r²SCAN+rVV10 in our DFT code (PAW, 480 eV, dipole correction) relaxed up to 6 Å on each side of the interface, and the same atoms of each slab alone, for up to three pairs of endings. The values are those of the pair with the highest work of separation less the cost of its two cuts, which is the potential's less what the bare slabs gain in DFT. Band edges are those of the unstrained bulk crystals in HSE06, plus any spin–orbit shift from r²SCAN in VASP, lined up by the atoms' potentials in each slab's middle, and followed to the interface along any field there.", "check_against_measurements": {"summary": "The valence offsets were compared with published measurements on 103 pairs, whatever face was measured, and the conduction offsets on 40, many of them derived from measured gaps. They were 0.91 and 0.93 eV off (root mean square). Half of the valence offsets were within 0.38 eV, but 19 missed by over 1 eV, and the worst by 3.9 eV. Sorted afterwards, those with a face that is said to be made neutral by a partly filled plane, or with a warning of a field, did no better than predicting no change, and those with a gap of over 6 eV were about 1.2 eV off. The work and the dipole are unchecked. About a fifth of the library was added after this comparison: most of its magnets, ordered alloys and semimetals, every crystal of over 24 atoms, and those with Pr, Nd or a noble gas.", "properties": {"valence offset": {"bar": "missed, with a mean error in a change of 0.92 eV, against a bar of 0.35 and 1.76 for predicting no change", "least_change_taken_as_resolved": "0.95 eV"}, "conduction offset": {"bar": "missed, with a mean error in a change of 0.70 eV, against a bar of 0.35 and 1.42 for predicting no change", "least_change_taken_as_resolved": "0.95 eV"}}}, "known_limit": "Our DFT code often warns that a k-mesh, which is shifted off Γ, lacks the crystal's symmetry. For 107 bulk crystals with that warning, the HSE06 gaps were within 0.1 eV of VASP's. Its effect on the slabs is untested.", "warnings": ["Nothing tests how far the two crystals would react in time, or whether this interface could be grown. Other faces, endings or oxygen contents can give very different values."], "caution": "Some of these results are doubtful; see the notes after them.", "substrate": {"formula": "ZnGeP2", "space_group": "I-42d", "lattice_lengths_A": [5.432, 5.432, 10.681], "face": "(110)", "cells_in_the_ending": 1, "outer_planes_before_relaxing": "ZnGeP₂, ZnGeP₂ at 1.9 Å", "on_the_relaxed_bare_face": "each element's outermost atom lies at a depth of 0.0 Å for P, 0.7 Å for Zn and 0.8 Å for Ge", "hse06_gap_eV": 1.87, "r2scan_rvv10_gap_without_spin_orbit_coupling_eV": 1.39, "spin_orbit_coupling_included": true, "bare_ionisation_energy_eV": 5.7, "bare_electron_affinity_eV": 3.83}, "film": {"formula": "MgSe2", "space_group": "Pa-3", "lattice_lengths_A": [6.441, 6.441, 6.441], "face": "(100)", "cells_in_the_ending": 1, "outer_planes_before_relaxing": "Se₂, Mg₂ at 0.7 Å, Se₂ at 1.4 Å", "on_the_relaxed_bare_face": "each element's outermost atom lies at a depth of 0.0 Å for Se and 1.0 Å for Mg", "note": "The lattice lengths are the unstrained crystal's, and the bare levels the strained film's.", "hse06_gap_eV": 2.67, "r2scan_rvv10_gap_without_spin_orbit_coupling_eV": 2.09, "spin_orbit_coupling_included": true, "bare_ionisation_energy_eV": 5.96, "bare_electron_affinity_eV": 3.3}, "fit": "3 cells of MgSe₂(100) on 3 of ZnGeP₂(110), with [010] along [1-11], in 123.1 Å² and 252 atoms; the film is strained by +2.2% and −3.3% in the plane and +0.6% along its normal", "values": {"valence_offset_eV": -0.5, "conduction_offset_eV": 0.3, "work_of_separation_J_per_m2": 0.63, "shortest_distance_across_A": 2.24, "interface_dipole_eV": -0.23, "alignment": "straddling (type I), with the lower conduction edge in ZnGeP₂ and the higher valence edge in ZnGeP₂"}, "standard_errors": {}, "definitions": {"valence_offset_eV": "The film's valence edge less the substrate's.", "conduction_offset_eV": "The film's conduction edge less the substrate's.", "work_of_separation_J_per_m2": "The energy to part the interface into two relaxed slabs, with the film still strained.", "shortest_distance_across_A": "The shortest distance between an atom of the substrate and one of the film.", "interface_dipole_eV": "How far joining raises the film's levels against the substrate's, from where a common vacuum level puts them."}, "search": ["the learned potential PET-MAD, with D3's dispersion, relaxed 32 placings, and has a work of separation of 0.65 J/m² for this one", "ZnGeP₂ ends, before relaxing and in one cell of its face, in ZnGeP₂, ZnGeP₂ at 1.9 Å", "MgSe₂ ends, before relaxing and in one cell of its face, in Se₂, Mg₂ at 0.7 Å, Se₂ at 1.4 Å"], "other_endings": [], "bonding": "shortest distance across 2.24 Å (Se–P, the film's atom first); contacts within 1.17 times their covalent radii and 0.7 Å of both atoms' shortest: Se–P 1.6 per nm² at 2.24–2.34 Å, Se–Zn 1.6 per nm² at 2.48–2.66 Å, Se–Ge 1.6 per nm² at 2.53–2.59 Å, Mg–P 2.4 per nm² at 2.64–2.67 Å, Mg–Ge 0.8 per nm² at 2.71 Å", "structure": {"cell_A": [[6.579, 0.0, 0.0], [0.3, 18.71, 0.0], [0.0, 0.0, 56.0]], "symbols": "P Zn Ge P P Zn Ge P P Zn Ge P P Zn Ge P P Zn Ge P P Zn Ge P P Zn Ge P P Zn Ge P P Zn Ge P P Zn Ge P P Zn Ge P P Zn Ge P P Zn Ge P P Zn Ge P P Zn Ge P P Zn Ge P P Zn Ge P P Zn Ge P P Zn Ge P P Zn Ge P P Zn Ge P P Zn Ge P P Zn Ge P P Zn Ge P P Zn Ge P P Zn Ge P P Zn Ge P P Zn Ge P P Zn Ge P P Zn Ge P P Zn Ge P P Zn Ge P P Zn Ge P P Zn Ge P P Zn Ge P P Zn Ge P Se Se Mg Mg Se Se Se Se Mg Mg Se Se Se Se Mg Mg Se Se Se Se Mg Mg Se Se Se Se Mg Mg Se Se Se Se Mg Mg Se Se Se Se Mg Mg Se Se Se Se Mg Mg Se Se Se Se Mg Mg Se Se Se Se Mg Mg Se Se Se Se Mg Mg Se Se Se Se Mg Mg Se Se Se Se Mg Mg Se Se Se Se Mg Mg Se Se Se Se Mg Mg Se Se Se Se Mg Mg Se Se Se Se Mg Mg Se Se Se Se Mg Mg Se Se", "substrate_atoms": 144, "positions_from_the_learned_potential_A": [[3.18, 2.4, 7.45], [5.2, 3.27, 8.15], [3.02, 0.32, 8.17], [5.47, 5.59, 7.68], [2.27, 5.44, 9.68], [2.29, 3.08, 9.58], [6.55, 0.01, 9.67], [0.05, 2.34, 9.73], [5.54, 5.46, 11.61], [3.57, 18.71, 11.64], [5.53, 3.13, 11.63], [3.33, 2.36, 11.62], [0.05, 2.35, 13.53], [0.0, 0.0, 13.54], [2.24, 3.12, 13.54], [2.27, 5.44, 13.56], [3.32, 2.33, 15.45], [5.53, 3.12, 15.46], [3.29, 0.0, 15.46], [5.58, 5.47, 15.48], [2.29, 5.47, 17.37], [2.24, 3.12, 17.38], [0.0, 0.0, 17.38], [6.61, 2.33, 17.4], [5.56, 5.44, 19.29], [3.29, 0.0, 19.3], [5.53, 3.12, 19.3], [3.34, 2.35, 19.32], [0.05, 2.35, 21.21], [0.0, 0.0, 21.22], [2.24, 3.12, 21.22], [2.27, 5.44, 21.24], [3.32, 2.33, 23.13], [5.53, 3.12, 23.15], [3.29, 0.0, 23.15], [5.58, 5.47, 23.16], [2.34, 5.47, 25.05], [2.3, 3.13, 25.07], [6.84, 18.71, 25.04], [0.08, 2.32, 25.07], [5.76, 5.41, 26.9], [1.4, 6.21, 27.08], [5.68, 3.1, 27.03], [3.48, 2.34, 26.96], [0.24, 2.35, 28.98], [6.3, 0.03, 28.74], [2.4, 3.27, 28.74], [2.37, 5.5, 29.09], [1.09, 8.64, 7.45], [3.11, 9.51, 8.15], [0.93, 6.55, 8.17], [3.38, 11.82, 7.68], [6.75, 11.68, 9.68], [0.19, 9.32, 9.58], [4.45, 6.24, 9.67], [4.53, 8.58, 9.73], [3.45, 11.7, 11.61], [1.18, 6.23, 11.64], [3.44, 9.37, 11.63], [1.24, 8.59, 11.62], [4.53, 8.59, 13.53], [4.49, 6.24, 13.54], [0.15, 9.36, 13.54], [6.76, 11.68, 13.56], [1.22, 8.56, 15.45], [3.44, 9.36, 15.46], [1.2, 6.24, 15.46], [3.49, 11.71, 15.48], [0.2, 11.71, 17.37], [0.15, 9.36, 17.38], [4.49, 6.24, 17.38], [4.51, 8.56, 17.4], [3.47, 11.68, 19.29], [1.2, 6.24, 19.3], [3.44, 9.36, 19.3], [1.24, 8.59, 19.32], [4.53, 8.59, 21.21], [4.49, 6.24, 21.22], [0.15, 9.36, 21.22], [6.76, 11.68, 21.24], [1.22, 8.56, 23.13], [3.44, 9.36, 23.15], [1.2, 6.24, 23.15], [3.49, 11.71, 23.16], [6.75, 11.71, 25.03], [0.16, 9.36, 25.07], [4.54, 6.22, 25.08], [4.53, 8.57, 25.11], [3.4, 11.71, 26.99], [5.6, 12.5, 26.91], [3.37, 9.37, 26.98], [1.24, 8.53, 26.96], [4.68, 8.51, 28.74], [4.55, 6.15, 28.69], [0.38, 9.26, 29.0], [6.68, 11.57, 28.72], [5.58, 14.87, 7.45], [1.01, 15.74, 8.15], [5.41, 12.79, 8.17], [1.28, 18.06, 7.68], [4.66, 17.92, 9.68], [4.68, 15.55, 9.58], [2.36, 12.48, 9.67], [2.44, 14.81, 9.73], [1.35, 17.93, 11.61], [5.67, 12.47, 11.64], [1.35, 15.6, 11.63], [5.72, 14.83, 11.62], [2.44, 14.83, 13.53], [2.39, 12.47, 13.54], [4.64, 15.59, 13.54], [4.66, 17.92, 13.56], [5.71, 14.8, 15.45], [1.35, 15.59, 15.46], [5.68, 12.47, 15.46], [1.39, 17.94, 15.48], [4.68, 17.94, 17.37], [4.64, 15.59, 17.38], [2.39, 12.47, 17.38], [2.42, 14.8, 17.4], [1.37, 17.92, 19.29], [5.68, 12.47, 19.3], [1.35, 15.59, 19.3], [5.73, 14.83, 19.32], [2.44, 14.83, 21.21], [2.39, 12.47, 21.22], [4.64, 15.59, 21.22], [4.66, 17.92, 21.24], [5.71, 14.8, 23.13], [1.35, 15.59, 23.15], [5.68, 12.47, 23.15], [1.39, 17.94, 23.16], [4.65, 17.94, 25.03], [4.56, 15.59, 25.06], [2.36, 12.49, 25.05], [2.33, 14.81, 25.12], [1.28, 17.93, 26.95], [3.51, 18.7, 26.94], [1.16, 15.61, 27.02], [5.54, 14.84, 27.07], [2.1, 14.98, 29.03], [2.08, 12.7, 28.68], [4.26, 15.81, 28.82], [4.33, 18.07, 28.99], [1.2, 14.87, 48.53], [3.1, 18.0, 48.55], [3.63, 15.63, 47.59], [0.36, 0.02, 47.61], [6.35, 16.26, 47.2], [4.44, 13.12, 47.21], [1.17, 13.21, 45.17], [3.03, 16.35, 45.15], [3.56, 0.08, 44.58], [0.43, 15.67, 44.58], [6.4, 18.12, 43.83], [4.47, 14.99, 43.84], [1.18, 14.99, 41.98], [3.11, 18.12, 41.99], [3.77, 15.66, 41.29], [0.23, 0.06, 41.29], [6.36, 16.33, 40.6], [4.43, 13.19, 40.6], [1.14, 13.2, 38.74], [3.07, 16.33, 38.74], [3.52, 0.06, 38.06], [0.48, 15.66, 38.05], [6.4, 18.12, 37.36], [4.47, 14.99, 37.36], [1.3, 15.02, 35.59], [3.17, 18.13, 35.49], [3.87, 15.67, 34.88], [0.28, 0.04, 34.83], [6.49, 16.28, 34.14], [4.57, 13.18, 34.27], [1.13, 13.06, 32.25], [3.39, 16.35, 32.32], [3.66, 0.03, 31.51], [0.95, 15.52, 31.69], [6.63, 17.98, 31.09], [4.84, 14.92, 31.09], [1.1, 8.63, 48.53], [3.0, 11.76, 48.55], [3.53, 9.39, 47.59], [0.56, 12.5, 47.61], [6.25, 10.02, 47.2], [4.34, 6.89, 47.21], [1.07, 6.97, 45.17], [2.93, 10.11, 45.15], [3.76, 12.55, 44.58], [0.33, 9.43, 44.58], [6.3, 11.88, 43.83], [4.37, 8.75, 43.84], [1.08, 8.75, 41.98], [3.01, 11.88, 41.99], [3.67, 9.42, 41.29], [0.43, 12.54, 41.29], [6.26, 10.09, 40.6], [4.33, 6.96, 40.6], [1.04, 6.96, 38.74], [2.97, 10.09, 38.74], [3.72, 12.54, 38.06], [0.38, 9.42, 38.05], [6.3, 11.88, 37.36], [4.37, 8.75, 37.36], [0.99, 8.73, 35.45], [3.06, 11.86, 35.56], [3.58, 9.38, 34.82], [0.6, 12.6, 34.77], [6.14, 10.16, 34.19], [4.14, 6.91, 34.05], [0.6, 6.97, 32.22], [2.69, 10.16, 32.1], [3.55, 12.74, 31.96], [6.66, 9.57, 31.68], [5.17, 11.49, 30.37], [3.99, 8.49, 31.0], [1.0, 2.39, 48.53], [2.9, 5.52, 48.55], [3.43, 3.15, 47.59], [0.46, 6.26, 47.61], [6.15, 3.78, 47.2], [4.24, 0.65, 47.21], [0.97, 0.73, 45.17], [2.83, 3.87, 45.15], [3.66, 6.32, 44.58], [0.23, 3.2, 44.58], [6.2, 5.65, 43.83], [4.27, 2.51, 43.84], [0.98, 2.51, 41.98], [2.91, 5.64, 41.99], [3.57, 3.18, 41.29], [0.33, 6.3, 41.29], [6.16, 3.85, 40.6], [4.23, 0.72, 40.6], [0.94, 0.72, 38.74], [2.87, 3.85, 38.74], [3.62, 6.3, 38.06], [0.28, 3.19, 38.05], [6.2, 5.65, 37.36], [4.27, 2.51, 37.36], [0.91, 2.51, 35.52], [2.76, 5.65, 35.51], [3.5, 3.17, 34.9], [0.15, 6.3, 34.78], [6.06, 3.81, 34.11], [4.3, 0.76, 34.12], [1.12, 0.71, 32.34], [2.56, 3.7, 32.37], [3.05, 6.1, 31.59], [0.06, 3.11, 31.53], [5.72, 5.54, 30.96], [3.87, 2.59, 30.75]], "relaxed_positions_A": [[3.18, 2.4, 7.45], [5.2, 3.27, 8.15], [3.02, 0.32, 8.17], [5.47, 5.59, 7.68], [2.27, 5.44, 9.68], [2.29, 3.08, 9.58], [6.55, 0.01, 9.67], [0.05, 2.34, 9.73], [5.54, 5.46, 11.61], [3.57, 18.71, 11.64], [5.53, 3.13, 11.63], [3.33, 2.36, 11.62], [0.05, 2.35, 13.53], [0.0, 0.0, 13.54], [2.24, 3.12, 13.54], [2.27, 5.44, 13.56], [3.32, 2.33, 15.45], [5.53, 3.12, 15.46], [3.29, 0.0, 15.46], [5.58, 5.47, 15.48], [2.29, 5.47, 17.37], [2.24, 3.12, 17.38], [0.0, 0.0, 17.38], [6.61, 2.33, 17.4], [5.56, 5.44, 19.29], [3.29, 0.0, 19.3], [5.53, 3.12, 19.3], [3.34, 2.35, 19.32], [0.05, 2.35, 21.21], [0.0, 0.0, 21.22], [2.24, 3.12, 21.22], [2.27, 5.44, 21.24], [3.32, 2.33, 23.13], [5.53, 3.12, 23.15], [3.29, 0.0, 23.15], [5.58, 5.47, 23.16], [2.34, 5.46, 25.05], [2.29, 3.12, 25.06], [6.85, 18.71, 25.04], [0.08, 2.32, 25.08], [5.75, 5.42, 26.9], [1.4, 6.2, 27.07], [5.67, 3.1, 27.03], [3.48, 2.34, 26.96], [0.23, 2.35, 28.98], [6.3, 0.03, 28.74], [2.4, 3.27, 28.74], [2.35, 5.51, 29.1], [1.09, 8.64, 7.45], [3.11, 9.51, 8.15], [0.93, 6.55, 8.17], [3.38, 11.82, 7.68], [6.75, 11.68, 9.68], [0.19, 9.32, 9.58], [4.45, 6.24, 9.67], [4.53, 8.58, 9.73], [3.45, 11.7, 11.61], [1.18, 6.23, 11.64], [3.44, 9.37, 11.63], [1.24, 8.59, 11.62], [4.53, 8.59, 13.53], [4.49, 6.24, 13.54], [0.15, 9.36, 13.54], [6.76, 11.68, 13.56], [1.22, 8.56, 15.45], [3.44, 9.36, 15.46], [1.2, 6.24, 15.46], [3.49, 11.71, 15.48], [0.2, 11.71, 17.37], [0.15, 9.36, 17.38], [4.49, 6.24, 17.38], [4.51, 8.56, 17.4], [3.47, 11.68, 19.29], [1.2, 6.24, 19.3], [3.44, 9.36, 19.3], [1.24, 8.59, 19.32], [4.53, 8.59, 21.21], [4.49, 6.24, 21.22], [0.15, 9.36, 21.22], [6.76, 11.68, 21.24], [1.22, 8.56, 23.13], [3.44, 9.36, 23.15], [1.2, 6.24, 23.15], [3.49, 11.71, 23.16], [6.75, 11.71, 25.04], [0.15, 9.36, 25.06], [4.53, 6.23, 25.07], [4.52, 8.57, 25.12], [3.41, 11.71, 27.0], [5.61, 12.5, 26.92], [3.35, 9.37, 27.0], [1.22, 8.52, 26.97], [4.67, 8.52, 28.77], [4.53, 6.16, 28.69], [0.38, 9.29, 29.0], [6.71, 11.59, 28.73], [5.58, 14.87, 7.45], [1.01, 15.74, 8.15], [5.41, 12.79, 8.17], [1.28, 18.06, 7.68], [4.66, 17.92, 9.68], [4.68, 15.55, 9.58], [2.36, 12.48, 9.67], [2.44, 14.81, 9.73], [1.35, 17.93, 11.61], [5.67, 12.47, 11.64], [1.35, 15.6, 11.63], [5.72, 14.83, 11.62], [2.44, 14.83, 13.53], [2.39, 12.47, 13.54], [4.64, 15.59, 13.54], [4.66, 17.92, 13.56], [5.71, 14.8, 15.45], [1.35, 15.59, 15.46], [5.68, 12.47, 15.46], [1.39, 17.94, 15.48], [4.68, 17.94, 17.37], [4.64, 15.59, 17.38], [2.39, 12.47, 17.38], [2.42, 14.8, 17.4], [1.37, 17.92, 19.29], [5.68, 12.47, 19.3], [1.35, 15.59, 19.3], [5.73, 14.83, 19.32], [2.44, 14.83, 21.21], [2.39, 12.47, 21.22], [4.64, 15.59, 21.22], [4.66, 17.92, 21.24], [5.71, 14.8, 23.13], [1.35, 15.59, 23.15], [5.68, 12.47, 23.15], [1.39, 17.94, 23.16], [4.65, 17.94, 25.03], [4.55, 15.59, 25.05], [2.36, 12.49, 25.05], [2.32, 14.81, 25.13], [1.29, 17.93, 26.96], [3.51, 18.7, 26.93], [1.16, 15.61, 27.02], [5.54, 14.85, 27.07], [2.12, 14.98, 29.03], [2.13, 12.7, 28.7], [4.27, 15.82, 28.8], [4.33, 18.08, 28.99], [1.2, 14.87, 48.57], [3.1, 18.0, 48.59], [3.63, 15.63, 47.63], [0.36, 0.02, 47.65], [6.35, 16.26, 47.24], [4.44, 13.12, 47.24], [1.17, 13.21, 45.21], [3.03, 16.35, 45.19], [3.56, 0.08, 44.62], [0.43, 15.67, 44.61], [6.4, 18.12, 43.87], [4.47, 14.98, 43.88], [1.18, 14.99, 42.02], [3.11, 18.12, 42.03], [3.77, 15.66, 41.33], [0.23, 0.06, 41.33], [6.36, 16.33, 40.64], [4.43, 13.19, 40.64], [1.14, 13.2, 38.78], [3.07, 16.33, 38.77], [3.52, 0.06, 38.1], [0.48, 15.66, 38.09], [6.4, 18.12, 37.4], [4.47, 14.98, 37.4], [1.3, 15.02, 35.62], [3.18, 18.13, 35.51], [3.88, 15.67, 34.9], [0.28, 0.03, 34.84], [6.5, 16.26, 34.15], [4.56, 13.19, 34.3], [1.15, 13.04, 32.27], [3.39, 16.35, 32.33], [3.66, 0.03, 31.51], [0.96, 15.51, 31.66], [6.65, 17.97, 31.09], [4.85, 14.93, 31.09], [1.1, 8.63, 48.57], [3.0, 11.76, 48.59], [3.53, 9.39, 47.63], [0.56, 12.5, 47.65], [6.25, 10.02, 47.24], [4.34, 6.88, 47.24], [1.07, 6.97, 45.21], [2.93, 10.11, 45.19], [3.76, 12.55, 44.62], [0.33, 9.43, 44.61], [6.3, 11.88, 43.87], [4.37, 8.75, 43.88], [1.08, 8.75, 42.02], [3.01, 11.88, 42.03], [3.67, 9.42, 41.33], [0.43, 12.54, 41.33], [6.26, 10.09, 40.64], [4.33, 6.96, 40.64], [1.04, 6.96, 38.78], [2.97, 10.09, 38.77], [3.72, 12.54, 38.1], [0.38, 9.42, 38.09], [6.3, 11.88, 37.4], [4.37, 8.75, 37.4], [0.99, 8.72, 35.47], [3.07, 11.86, 35.58], [3.57, 9.38, 34.82], [0.6, 12.6, 34.78], [6.15, 10.15, 34.21], [4.14, 6.91, 34.08], [0.6, 6.97, 32.23], [2.71, 10.16, 32.07], [3.59, 12.75, 31.96], [6.68, 9.58, 31.68], [5.14, 11.5, 30.33], [4.02, 8.46, 31.01], [1.0, 2.39, 48.57], [2.9, 5.52, 48.59], [3.43, 3.15, 47.63], [0.46, 6.26, 47.65], [6.15, 3.78, 47.24], [4.24, 0.65, 47.24], [0.97, 0.73, 45.21], [2.83, 3.87, 45.19], [3.66, 6.32, 44.62], [0.23, 3.2, 44.61], [6.2, 5.65, 43.87], [4.27, 2.51, 43.88], [0.98, 2.51, 42.02], [2.91, 5.64, 42.03], [3.57, 3.18, 41.33], [0.33, 6.3, 41.33], [6.16, 3.85, 40.64], [4.23, 0.72, 40.64], [0.94, 0.72, 38.78], [2.87, 3.85, 38.77], [3.62, 6.3, 38.1], [0.28, 3.18, 38.09], [6.2, 5.65, 37.4], [4.27, 2.51, 37.4], [0.91, 2.51, 35.55], [2.77, 5.65, 35.55], [3.5, 3.16, 34.91], [0.17, 6.29, 34.8], [6.07, 3.8, 34.13], [4.3, 0.75, 34.15], [1.12, 0.73, 32.36], [2.56, 3.71, 32.4], [3.04, 6.09, 31.6], [0.07, 3.1, 31.53], [5.73, 5.53, 30.98], [3.87, 2.59, 30.76]], "largest_force_eV_per_A": 0.036}, "notes_on_the_results": {"warnings": ["The joined cell has rearranged, moving an atom of Se in MgSe₂ by 1.4 Å, and another search could end elsewhere."]}, "run_times": ["structure search with the learned potential PET-MAD and D3 (252 atoms): 527 s on 16 vCPUs (AMD EPYC).", "r²SCAN+rVV10 potentials and edges of a bulk crystal in our DFT code, 2 runs (8 to 12 atoms): 5 to 12 s each on 16 vCPUs (AMD EPYC, Intel Xeon).", "HSE06 band edges of a bulk crystal in our DFT code, 2 runs (8 to 12 atoms): 14 to 21 s each on 16 vCPUs (AMD EPYC).", "r²SCAN+rVV10 relaxation of a slab in our DFT code (252 atoms): 563 s on 60 vCPUs (Intel Xeon).", "r²SCAN+rVV10 single point of a slab in our DFT code (252 atoms): 260 s on 60 vCPUs (Intel Xeon).", "r²SCAN+rVV10 relaxation of a slab in our DFT code, 2 runs (108 to 144 atoms): 331 to 478 s each on 16 vCPUs (Intel Xeon).", "r²SCAN+rVV10 single point of a slab in our DFT code, 2 runs (108 to 144 atoms): 216 to 287 s each on 16 vCPUs (Intel Xeon)."]}